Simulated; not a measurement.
{"series": "Single impacts of Ar at 50 eV on bare Cu(111), at 75° from the normal", "what_changes": "the aim, and with it the azimuth", "about": "These values are gathered from the members' own records, and the series may have further members that aren't given here. A pair of members is compared in the methods that have both. The methods disagree on it if two put it in opposite orders, each by more than any stated margin, and it's otherwise too close to tell if one is within that margin. Signs are counted likewise. A percentage is null where the mean size is within the margin. Agreement between methods doesn't show that they're right.", "quantities": [{"quantity": "the share of its energy that the projectile takes away, in %", "methods_and_checks": ["Each value is from one trajectory of a neutral atom into a slab at rest, by Born–Oppenheimer dynamics in VASP in the functional that is named. In r²SCAN this method passed our check against measured scattering and trapping of noble gases on Pt and W, which doesn't test damage or sputtering. The periodic cells are small, which can change what leaves and the damage. Such cells were tested against much larger ones with Ar, on a learned potential. Where either cell lost an atom off its top, both lost as many in about 70%. The counts of broken bonds differed by 28% of their mean. Bonds are judged by distance."], "members": [{"member": "point 1 of an evenly scattered sequence", "note": "In r²SCAN: The Ar is reflected, and keeps 48.18 eV (96.4% of its energy). Nothing else leaves within 208 fs. No bond is left broken or new.", "r²SCAN": 96.4}, {"member": "point 2 of an evenly scattered sequence", "note": "In r²SCAN: The Ar is reflected, and keeps 47.69 eV (95.4% of its energy). Nothing else leaves within 210 fs. No bond is left broken or new. Its own record lists a doubt.", "r²SCAN": 95.4}]}, {"quantity": "the projectile's greatest depth beneath the host's highest atom, in Å", "methods_and_checks": ["Each value is from one trajectory of a neutral atom into a slab at rest, by Born–Oppenheimer dynamics in VASP in the functional that is named. In r²SCAN this method passed our check against measured scattering and trapping of noble gases on Pt and W, which doesn't test damage or sputtering."], "members": [{"member": "point 1 of an evenly scattered sequence", "r²SCAN": -1.67}, {"member": "point 2 of an evenly scattered sequence", "note": "Its own record lists a doubt.", "r²SCAN": -1.64}]}, {"quantity": "the greatest kinetic energy of any of the slab's atoms, in eV", "methods_and_checks": ["Each value is from one trajectory of a neutral atom into a slab at rest, by Born–Oppenheimer dynamics in VASP in the functional that is named. In r²SCAN this method passed our check against measured scattering and trapping of noble gases on Pt and W, which doesn't test damage or sputtering."], "members": [{"member": "point 1 of an evenly scattered sequence", "r²SCAN": 0.98}, {"member": "point 2 of an evenly scattered sequence", "note": "Its own record lists a doubt.", "r²SCAN": 1.15}]}, {"quantity": "the potential energy at the step with the greatest force on the projectile, in eV", "methods_and_checks": ["Single points in VASP on structures from one r²SCAN trajectory for each member, counted from the slab at rest and the projectile far away. All the methods share those structures, and what an impact leaves is partly chance, so their agreement doesn't make a jump between members a trend. No such energy has been checked against a measurement."], "members": [{"member": "point 1 of an evenly scattered sequence", "r²SCAN": 3.9, "r²SCAN+rVV10": 3.71, "PBEsol": 3.61, "RPBE": 4.75}, {"member": "point 2 of an evenly scattered sequence", "note": "Its own record lists a doubt.", "r²SCAN": 4.25, "r²SCAN+rVV10": 4.05, "PBEsol": 3.93, "RPBE": 5.14}], "agreement": {"margin": 0.2, "all methods": {"on_each_member's_sign": {"agree": 2, "disagree": 0}, "on_each_pair's_order": {"agree": 1, "disagree": 0}}, "r²SCAN+rVV10 against r²SCAN": {"on_each_member's_sign": {"agree": 2, "disagree": 0}, "on_each_pair's_order": {"agree": 1, "disagree": 0}, "mean_difference": -0.195, "mean_absolute_difference_as_percent_of_the_mean_size": 4.8, "mean_absolute_difference_in_changes_between_members_as_percent_of_their_mean_size": 2.9}, "PBEsol against r²SCAN": {"on_each_member's_sign": {"agree": 2, "disagree": 0}, "on_each_pair's_order": {"agree": 1, "disagree": 0}, "mean_difference": -0.305, "mean_absolute_difference_as_percent_of_the_mean_size": 7.5, "mean_absolute_difference_in_changes_between_members_as_percent_of_their_mean_size": 8.6}, "RPBE against r²SCAN": {"on_each_member's_sign": {"agree": 2, "disagree": 0}, "on_each_pair's_order": {"agree": 1, "disagree": 0}, "mean_difference": 0.87, "mean_absolute_difference_as_percent_of_the_mean_size": 21.3, "mean_absolute_difference_in_changes_between_members_as_percent_of_their_mean_size": 11.4}}}]}